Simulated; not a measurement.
{"formula": "CuAl3Se5", "space_group": "P1", "property": "Bader charges", "method": {"name": "r²SCAN, with Bader's analysis of the density", "program": "our DFT code", "known_error": "In our tests on over 100 crystals, our DFT code's and VASP's mean charges of an element differed by 0.01 e in the median, and by about 0.3 e at most, in perchlorates, where our DFT code's match a calculation with all the electrons."}, "notes": ["Sites are numbered by element in the order of the structure's list, and are given only where an element's atoms differ by 0.05 e or more.", "A Bader charge is not an oxidation state: in a salt it's usually smaller, and in an alloy it also counts how the atoms share the space.", "Our own script averages the atoms' charges, and gives any maximum of the density on a bond between two like atoms of a non-metal or metalloid to those atoms.", "The remaining notes are on the crystal's structure and ground state.", "r²SCAN puts Cu's and Ag's filled d levels too high, so such a compound's gap is typically 0.6 to 1.1 eV too narrow, and can close."], "values": {"mean_charges_e": {"Cu": 0.41, "Al": 2.21, "Se": -1.41}, "charges_of_unlike_sites_e": {"Se1": -1.47, "Se2": -1.36, "Se3": -1.36, "Se4": -1.51, "Se5": -1.35}, "mean_basin_volumes_Å3": {"Cu": 15.5, "Al": 6.4, "Se": 35.2}}, "structure": {"cell": {"a": 5.534, "b": 6.728, "c": 6.799, "alpha": 79.7, "beta": 65.99, "gamma": 65.78}, "sites": [["Cu", "1a", 0, 0, 0], ["Al", "1a", 0.2342, 0.2025, 0.4084], ["Al", "1a", 0.6225, 0.5901, 0.1995], ["Al", "1a", 0.7956, 0.8021, 0.6193], ["Se", "1a", 0.1613, 0.9018, 0.3084], ["Se", "1a", 0.3631, 0.1087, 0.713], ["Se", "1a", 0.5522, 0.3072, 0.0952], ["Se", "1a", 0.7592, 0.4923, 0.5127], ["Se", "1a", 0.97, 0.6861, 0.9027]], "relaxed_in": "r²SCAN", "starting_structure": "a guess, made by putting other elements into another crystal's structure, and relaxing or resizing it with learned potentials"}, "ground_state": {"method": "r²SCAN", "program": "our DFT code", "energy_above_hull_meV_per_atom": 2, "magnetic_order": "none"}, "run_times": {"this_property": ["Our DFT code, r²SCAN single point with Bader charges (9 atoms, 210 k-points): 16 s on 16 vCPUs (AMD EPYC)."]}}